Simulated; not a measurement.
{"material": "amorphous Ge₃₂Sb₈Te₆₀", "family": "chalcogenide glasses", "design": {"Ge": 32, "As": 0, "Sb": 8, "Si": 0, "Ga": 0, "chalcogens": {"Te": 100}}, "nominal_atomic_percent": {"Ge": 32, "Sb": 8, "Te": 60.0}, "method": "One small cell of this glass, which a learned potential quenched from the melt. r²SCAN-D3 in the DFT code relaxed the atoms without spin, in a cell whose volume the potential had set, and HSE06 was run on the result. A gap lies between a cell's highest filled and lowest empty levels at Γ. The gap without tail states leaves about four orbitals per hundred atoms out of each band. The formation energy is from the elements' crystals, with no correction. The quench is many orders of magnitude faster than any real melt's, and the glass has no hydrogen or pores, so a deposited film may be denser or lighter. This composition may crystallise or unmix when it is really melted. In tests r²SCAN-D3 lowered the potential's resting cells by 20 to 75 meV/atom, so the potential's structures are approximate.", "check_against_measurements": "None of these values has been checked against measurements.", "atoms_in_the_cell": {"Ge": 26, "Sb": 8, "Te": 49}, "shows_crystalline_order": false, "formation_energy_ev_per_atom": 0.034, "r2scan_gap_ev": 0.52, "r2scan_gap_without_tail_states_ev": 0.97, "hse06_gap_ev": 0.758, "hse06_gap_without_tail_states_ev": 1.255, "relaxation": {"converged": true, "steps": 14, "energy_change_ev": -2.679, "largest_force_left_ev_per_angstrom": 0.038}, "structure_from_the_learned_potential": {"cubic_cell_side_angstrom": 13.941, "positions_angstrom": {"Ge": [[8.703, 10.138, 0.685], [13.084, 11.448, 10.487], [7.708, 1.5, 3.899], [7.082, 8.887, 11.132], [8.427, 5.531, 9.893], [3.892, 5.287, 2.911], [2.886, 11.09, 4.826], [11.287, 1.981, 3.916], [12.933, 2.243, 11.355], [5.041, 2.223, 10.274], [3.755, 7.111, 5.81], [2.45, 5.069, 11.069], [10.201, 12.827, 5.812], [4.283, 7.308, 8.26], [4.079, 1.37, 3.068], [0.681, 0.784, 5.341], [5.956, 5.897, 9.5], [7.272, 2.179, 11.528], [6.375, 10.087, 7.033], [10.804, 7.632, 2.88], [0.533, 7.009, 3.544], [13.882, 0.866, 9.352], [1.828, 12.114, 12.965], [4.01, 13.126, 1.831], [10.903, 5.88, 4.675], [0.914, 5.361, 13.02]], "Sb": [[7.178, 0.409, 7.898], [0.421, 9.277, 13.921], [8.459, 4.689, 1.79], [4.633, 9.07, 0.833], [13.41, 11.127, 6.958], [10.261, 4.04, 8.485], [10.05, 8.807, 7.974], [5.909, 12.47, 12.424]], "Te": [[8.495, 4.893, 4.635], [8.387, 12.729, 3.724], [11.202, 10.079, 5.49], [5.723, 3.64, 8.159], [5.5, 10.919, 4.704], [3.395, 0.288, 13.464], [1.563, 2.015, 3.188], [4.946, 13.601, 9.512], [7.31, 0.707, 13.638], [11.116, 0.636, 12.312], [8.344, 4.404, 12.275], [2.357, 13.073, 6.514], [13.788, 2.447, 7.178], [1.88, 6.543, 9.016], [6.193, 11.469, 1.281], [13.258, 13.404, 13.929], [5.326, 1.312, 5.299], [12.108, 10.945, 12.963], [2.407, 2.541, 10.526], [13.188, 9.251, 9.094], [3.719, 9.995, 12.258], [9.848, 2.161, 1.71], [4.414, 9.893, 8.723], [12.744, 4.174, 3.984], [8.639, 9.005, 3.212], [8.41, 11.188, 11.743], [5.193, 3.346, 1.713], [6.99, 7.867, 13.721], [1.944, 11.62, 2.429], [13.162, 7.247, 12.409], [7.594, 7.75, 6.892], [1.688, 8.81, 5.56], [10.104, 12.418, 1.574], [8.3, 11.694, 7.896], [12.076, 4.573, 10.535], [9.59, 7.712, 10.79], [12.972, 9.166, 2.535], [12.548, 13.566, 4.137], [11.565, 6.393, 7.184], [4.857, 5.552, 11.881], [1.557, 12.516, 10.293], [11.809, 13.029, 8.677], [0.015, 3.026, 13.686], [5.411, 7.251, 3.733], [9.566, 1.735, 5.954], [2.154, 6.508, 1.224], [9.101, 1.159, 9.918], [2.627, 4.835, 5.171], [10.688, 6.118, 0.792]]}}, "structure_relaxed_by_dft": {"cubic_cell_side_angstrom": 13.941, "positions_angstrom": {"Ge": [[9.024, 10.094, 0.651], [13.175, 11.142, 10.644], [7.77, 1.441, 3.626], [7.071, 8.796, 11.241], [8.372, 5.692, 10.069], [3.715, 5.332, 3.169], [2.863, 11.137, 4.964], [11.286, 2.218, 3.648], [12.511, 1.993, 10.829], [5.044, 2.351, 9.946], [3.756, 6.974, 6.021], [2.449, 4.914, 11.23], [10.616, 13.062, 5.669], [4.207, 7.359, 8.465], [3.934, 1.422, 3.109], [0.443, 0.705, 5.427], [5.913, 6.012, 9.703], [7.085, 2.35, 11.425], [6.304, 10.158, 7.058], [10.837, 7.753, 2.768], [0.508, 7.251, 3.818], [0.112, 0.608, 9.251], [1.985, 11.527, 13.164], [4.095, 13.099, 1.956], [10.974, 6.034, 4.577], [1.301, 4.966, 13.477]], "Sb": [[7.169, 0.476, 7.551], [0.253, 9.013, 13.805], [8.45, 4.781, 1.75], [5.05, 9.172, 1.17], [13.507, 10.937, 7.241], [9.67, 4.146, 8.273], [10.076, 8.92, 8.059], [5.913, 12.427, 12.384]], "Te": [[8.557, 5.102, 4.536], [8.611, 12.671, 3.834], [11.421, 10.232, 5.487], [5.698, 3.948, 7.984], [5.435, 10.933, 4.696], [3.089, 0.03, 13.614], [1.433, 2.15, 3.441], [5.087, 13.725, 9.339], [7.12, 0.856, 13.495], [10.93, 0.346, 12.273], [8.483, 4.329, 12.311], [2.329, 13.157, 6.593], [13.421, 2.291, 7.259], [1.898, 6.281, 9.05], [6.671, 11.586, 1.151], [13.524, 13.881, 13.425], [5.476, 1.724, 5.185], [12.009, 10.656, 12.93], [2.584, 2.37, 10.634], [13.068, 8.949, 9.232], [3.928, 9.7, 12.591], [9.967, 2.347, 1.41], [4.309, 10.011, 8.766], [12.881, 4.308, 4.022], [8.784, 9.168, 3.253], [8.281, 11.194, 11.43], [4.51, 3.473, 1.523], [7.171, 7.803, 13.854], [1.926, 11.639, 2.597], [13.36, 6.641, 12.538], [7.608, 7.899, 6.857], [1.72, 8.845, 5.794], [10.151, 12.701, 1.508], [8.315, 11.82, 7.451], [11.864, 4.432, 9.982], [9.667, 7.78, 10.87], [13.012, 9.308, 2.545], [12.488, 13.71, 3.68], [11.455, 6.568, 7.143], [4.848, 5.51, 12.011], [1.754, 11.763, 10.509], [11.861, 12.748, 8.982], [13.428, 2.869, 13.179], [5.586, 6.873, 4.196], [9.548, 1.845, 5.645], [2.272, 7.135, 1.814], [8.931, 1.52, 9.668], [2.435, 4.78, 5.41], [10.723, 6.166, 0.744]]}}, "run_times": ["a learned potential's quench at 0.5 K/ps in LAMMPS, 4 melts to a run, 4 runs (400 atoms): 4,017 to 5,311 s each on 4 vCPUs (AMD EPYC, Intel Xeon).", "a learned potential's quench of 6 small cells in LAMMPS (78 atoms): 233 s on 4 vCPUs (AMD EPYC).", "r²SCAN-D3 relaxation, 6 runs (78 to 83 atoms): 191 to 669 s each on 16 vCPUs (AMD EPYC, Intel Xeon).", "r²SCAN-D3 single point, 6 runs (78 to 83 atoms): 9 to 35 s each on 16 vCPUs (AMD EPYC, Intel Xeon).", "HSE06 single point, 6 runs (78 to 83 atoms): 39 to 89 s each on 16 vCPUs (AMD EPYC, Intel Xeon)."]}